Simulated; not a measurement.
{"material": "amorphous Si₅₀La₄₁Mg₉ oxide", "family": "silicate, aluminate and oxynitride glasses", "design": {"Al": 0, "Mg": 9, "Sr": 0, "La": 41, "Y": 0, "Sc": 0, "Ta": 0, "Ti": 0, "nitrogen": 0}, "nominal_atomic_percent": {"Si": 18.48, "La": 15.16, "Mg": 3.33, "O": 63.03}, "method": "One small cell of this glass, which a learned potential quenched from the melt. r²SCAN in the DFT code relaxed the atoms without spin, in a cell whose volume the potential had set, and HSE06 was run on the result. A gap lies between a cell's highest filled and lowest empty levels at Γ, so tail and defect states count. The formation energy is from the elements' crystals and O₂ and N₂ molecules, with no correction. The quench is many orders of magnitude faster than any real melt's, and the glass has no hydrogen or pores, so a deposited film may be denser or lighter. This composition may crystallise or unmix when it is really melted.", "check_against_measurements": "None of these values has been checked against measurements.", "atoms_in_the_cell": {"La": 12, "Mg": 3, "O": 49, "Si": 14}, "shows_crystalline_order": false, "formation_energy_ev_per_atom": -3.28, "r2scan_gap_ev": 4.597, "hse06_gap_ev": 5.714, "relaxation": {"converged": true, "steps": 7, "energy_change_ev": -0.094, "largest_force_left_ev_per_angstrom": 0.024}, "structure_from_the_learned_potential": {"cubic_cell_side_angstrom": 10.402, "positions_angstrom": {"La": [[7.386, 5.309, 9.452], [4.099, 1.048, 1.984], [1.259, 2.01, 9.828], [10.38, 3.152, 6.22], [6.12, 0.152, 4.755], [2.869, 4.893, 0.823], [1.996, 0.277, 6.645], [8.681, 7.571, 2.211], [5.178, 2.281, 8.961], [9.413, 0.783, 2.493], [4.438, 3.622, 5.068], [0.845, 6.687, 6.17]], "Mg": [[8.98, 0.414, 7.217], [6.595, 9.064, 7.864], [8.235, 5.627, 4.891]], "O": [[0.15, 1.462, 7.782], [6.936, 6.5, 3.693], [2.023, 4.376, 9.06], [4.753, 0.135, 10.112], [8.14, 9.55, 1.034], [4.008, 6.816, 7.414], [9.563, 5.493, 3.099], [5.816, 1.902, 6.508], [4.39, 1.528, 4.199], [7.832, 10.33, 8.815], [7.368, 3.348, 8.032], [5.961, 4.149, 2.691], [0.297, 9.118, 2.299], [2.763, 3.722, 3.166], [1.231, 7.376, 0.545], [6.52, 3.19, 0.307], [2.691, 9.538, 1.008], [8.496, 3.318, 2.026], [2.083, 4.544, 6.359], [3.917, 8.065, 9.668], [6.989, 6.076, 1.184], [9.261, 7.474, 4.929], [1.617, 1.39, 2.358], [2.488, 7.685, 2.857], [6.882, 4.109, 5.446], [2.408, 10.249, 8.935], [4.62, 6.422, 2.4], [4.996, 9.179, 6.567], [9.605, 1.048, 0.181], [2.481, 8.475, 6.062], [8.318, 1.867, 5.942], [8.304, 9.635, 3.85], [7.76, 9.314, 6.334], [4.727, 5.57, 9.79], [4.412, 4.119, 7.485], [0.091, 3.116, 3.557], [6.283, 7.304, 8.623], [9.496, 5.142, 6.318], [0.696, 7.084, 8.307], [2.745, 2.303, 7.777], [1.754, 1.997, 5.005], [4.771, 9.138, 3.179], [3.478, 2.66, 0.344], [10.208, 9.831, 5.827], [0.536, 4.04, 1.143], [4.242, 7.117, 4.836], [9.223, 6.64, 10.226], [10.024, 9.069, 9.603], [6.659, 1.56, 2.503]], "Si": [[6.146, 5.792, 2.505], [1.683, 2.551, 3.481], [4.724, 6.89, 8.889], [0.079, 7.495, 9.706], [8.934, 9.015, 5.237], [2.817, 3.961, 7.713], [4.077, 7.704, 3.309], [6.885, 3.017, 1.855], [8.826, 10.09, 10.081], [7.143, 2.891, 6.492], [3.994, 7.942, 6.24], [3.465, 9.578, 9.918], [1.631, 8.481, 1.705], [9.898, 4.126, 2.353]]}}, "structure_relaxed_by_dft": {"cubic_cell_side_angstrom": 10.402, "positions_angstrom": {"La": [[7.427, 5.299, 9.493], [4.129, 1.026, 1.953], [1.267, 2.0, 9.828], [10.391, 3.144, 6.176], [6.115, 0.152, 4.768], [2.882, 4.889, 0.831], [1.95, 0.264, 6.646], [8.675, 7.575, 2.251], [5.188, 2.308, 8.945], [9.429, 0.789, 2.487], [4.434, 3.639, 5.052], [0.834, 6.687, 6.171]], "Mg": [[8.954, 0.433, 7.258], [6.606, 9.036, 7.888], [8.211, 5.628, 4.924]], "O": [[0.13, 1.469, 7.81], [6.909, 6.494, 3.734], [2.013, 4.362, 9.059], [4.747, 0.126, 10.05], [8.125, 9.55, 1.06], [4.0, 6.806, 7.414], [9.579, 5.502, 3.121], [5.795, 1.913, 6.505], [4.433, 1.55, 4.153], [7.795, 10.349, 8.841], [7.353, 3.383, 8.012], [5.957, 4.148, 2.69], [0.323, 9.114, 2.309], [2.756, 3.735, 3.145], [1.241, 7.399, 0.523], [6.542, 3.223, 0.301], [2.707, 9.547, 0.994], [8.51, 3.356, 2.008], [2.07, 4.545, 6.363], [3.92, 8.031, 9.666], [7.0, 6.099, 1.219], [9.238, 7.482, 4.952], [1.635, 1.414, 2.299], [2.503, 7.685, 2.833], [6.875, 4.092, 5.427], [2.379, 10.198, 8.916], [4.621, 6.404, 2.408], [5.01, 9.15, 6.574], [9.582, 1.047, 0.196], [2.487, 8.485, 6.055], [8.31, 1.868, 5.964], [8.305, 9.655, 3.877], [7.757, 9.329, 6.357], [4.743, 5.531, 9.774], [4.397, 4.112, 7.472], [0.096, 3.099, 3.533], [6.295, 7.269, 8.616], [9.513, 5.135, 6.301], [0.659, 7.091, 8.312], [2.74, 2.291, 7.77], [1.799, 1.98, 4.958], [4.772, 9.121, 3.19], [3.52, 2.678, 0.353], [10.195, 9.828, 5.862], [0.54, 4.06, 1.129], [4.23, 7.1, 4.844], [9.229, 6.649, 10.281], [9.976, 9.076, 9.593], [6.702, 1.576, 2.491]], "Si": [[6.145, 5.786, 2.526], [1.695, 2.55, 3.446], [4.735, 6.859, 8.88], [0.062, 7.515, 9.712], [8.924, 9.023, 5.261], [2.804, 3.949, 7.706], [4.079, 7.686, 3.318], [6.907, 3.036, 1.851], [8.789, 10.098, 10.102], [7.131, 2.888, 6.485], [3.986, 7.935, 6.248], [3.467, 9.557, 9.889], [1.647, 8.489, 1.687], [9.912, 4.15, 2.352]]}}, "run_times": ["a learned potential's quench at 7 K/ps in LAMMPS, 4 melts to a run, 4 runs (397 to 403 atoms): 4,002 to 4,030 s each on 4 vCPUs (AMD EPYC).", "a learned potential's quench of 6 small cells in LAMMPS (81 atoms): 322 s on 4 vCPUs (AMD EPYC).", "r²SCAN relaxation, 6 runs (78 to 81 atoms): 43 to 91 s each on 16 vCPUs (Intel Xeon).", "r²SCAN single point, 6 runs (78 to 81 atoms): 7 to 26 s each on 16 vCPUs (Intel Xeon).", "HSE06 single point, 6 runs (78 to 81 atoms): 20 to 28 s each on 16 vCPUs (Intel Xeon)."]}